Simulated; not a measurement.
{"property": "nucleation of a metal on a surface: a small cluster, flat against heaped", "metal": "Sb", "atoms": 5, "substrate": "TiN(111), with a full layer of O in the places of the next N", "series": ["Sb clusters on TiN(111), with a full layer of O in the places of the next N, by the number of atoms", "Clusters of 5 atoms on TiN(111), with a full layer of O in the places of the next N, by the metal", "Clusters of 5 Sb atoms, by the substrate"], "slab": "The slab was cut from the bulk crystal, with 7 atomic layers, of which 4 are Ti. The lowest 3 are held at the bulk's places. A held layer of O covers its back. Its cell has 108 atoms. The full, ordered layer is an idealised ending.", "method": "Plane-wave PAW DFT, with a dipole correction, a 3×3 k-mesh and 0.15 eV of Gaussian smearing, from which the energies are extrapolated to none. r²SCAN+rVV10 (cutoff 570 eV) chose the structures. RPBE (510 eV) and PBEsol (510 eV) relaxed those again wherever they give a value, with no wider search. All are on r²SCAN+rVV10's lattice. In the DFT code each final energy had a search for lower electronic states with collinear spins, which doesn't try every magnetic order. There is no spin–orbit, zero-point or thermal term, and no vibrations were calculated. The free atom is in each method's lowest state, which needn't be the real atom's.", "search": "The learned potentials PET-MAD-S v1.6.0 and PET-OMat-S v1.0.0 (with D3) and a third one relaxed 510 random, grown and altered starts, and any that split or came within 4.3 Å of its periodic image was dropped. r²SCAN+rVV10 at 450 eV on a 2×2 k-mesh shifted off Γ began to relax 21 of their low structures, and went on with 8, of which 4 had the full settings. A potential also chose some of the relaxations' steps, but every structure here ends on DFT's own forces (at most 0.06 eV/Å, or 0.08 in the other relaxed methods).", "definitions": "A cluster is heaped if an atom sits on top of others, or stands over 1.2 Å above one and clearly further from the slab, so an upright one counts. Any other is called flat, and can be tilted, puckered or even three-dimensional. Either may be a saddle. One under which a bond of the slab has parted counts apart, as reacted. Reactions, alloying and defects weren't searched for. But for their difference, the energies are of the lower of flat and heaped, and a positive binding is a gain.", "known_errors": "This method missed our own marks against measurements. In r²SCAN+rVV10, dimers' binding on metals had a median error of 47% (0.09 eV; always guessing the measured median gives 34%), too strong in 6 of 14, with the right sign in 10 of 11 changes over 0.1 eV. Lone atoms' binding, nearly all on metals, had a median error of 26% (0.53 eV; always guessing the measured median gives 15%), too strong in 21 of 26, with the right sign in 48 of 62 changes over 0.1 eV. Whether the flat cluster of six is the lower gave the observed wetting in 50 of 59 pairs, and wrongly said 'wets' in 9 and 'does not wet' in 0, while guessing that metals alone are wetted gets 50. No nitride, silica or passivated face was among these. A search of twice the effort from another seed, on 25 random pairs of this sort, ended over 0.1 eV lower for 8 of 129 structures and as much higher for 1 (by at most 1.2 eV, or 11% of that one's binding against free atoms). It found 6 forms that the first hadn't, and missed 3. With a denser mesh (and a metal one layer thicker) or a wider sheet, the binding per atom of 12 clusters of four against free atoms moved by at most 0.09 eV (2%). Heaped less flat moved by at most 0.11 eV (10% of its mean size), but for one case whose new search missed the lowest heap, by 2.0 eV.", "note": "Its flat form's atoms differ in height by 0.9 Å, so that form isn't a level layer.", "energies_eV": {"heaped less flat, for the whole cluster (positive if flat is lower)": {"r²SCAN+rVV10": -1.67, "PBEsol": -1.69}, "binding per atom, against lone adatoms": {"r²SCAN+rVV10": 1.81, "RPBE": 1.84, "PBEsol": 1.68}, "binding of the last atom, against a lone adatom": {"r²SCAN+rVV10": 1.96, "RPBE": 1.59, "PBEsol": 1.91}, "binding per atom, against free atoms": {"r²SCAN+rVV10": 2.45, "RPBE": 2.07, "PBEsol": 2.72}, "binding against two clusters, of 3 and 2 atoms": {"r²SCAN+rVV10": 2.21, "RPBE": 2.44, "PBEsol": 2.17}}, "agreement_on_the_sign": {"heaped less flat, for the whole cluster (positive if flat is lower)": "all 2 methods agree", "binding per atom, against lone adatoms": "all 3 methods agree"}, "changes_of_form": ["In RPBE the flat cluster became heaped."], "structures_in_r²SCAN+rVV10": {"surface_cell_ang": [[10.35, 0.0], [-5.17, 8.96]], "flat": {"shape": "planar", "raised_atoms": 0, "distances_between_neighbours_ang": [2.69, 2.79, 2.79, 2.88, 2.88], "each_atom's_nearest_in_the_slab_ang": ["O 3.33", "O 2.17", "O 2.07", "O 3.24", "O 2.17"], "heights_over_the_clean_slab's_highest_atom_but_H_ang": [3.08, 2.32, 2.19, 2.99, 2.32], "largest_move_of_a_slab_atom_but_H_ang": 0.16, "bader_charge_e": 1.68, "atoms'_Hirshfeld_moments_muB": [0.1, 0.0, 0.0, 0.1, 0.0], "moment_of_the_cell_muB": 0.3, "work_function_eV": 4.39, "binding_within_the_cluster_lifted_off_and_frozen_eV": 9.21, "binding_of_that_frozen_cluster_to_the_slab_eV": 1.37, "distance_to_its_periodic_image_ang": 5.6, "atoms_from_its_middle_ang": ["Sb -1.34 1.81 0.50", "Sb -2.36 -0.67 -0.26", "Sb 0.00 -2.32 -0.39", "Sb 1.35 1.85 0.41", "Sb 2.35 -0.67 -0.26"], "nearest_slab_atoms_ang": ["O 0.00 -2.16 -2.46", "O -2.53 -0.64 -2.42", "O 2.56 -0.63 -2.42", "O 2.59 2.34 -2.54", "O -2.58 2.34 -2.54"]}, "heaped": {"shape": "three-dimensional", "raised_atoms": 1, "distances_between_neighbours_ang": [2.81, 2.82, 2.83, 2.84, 2.85, 2.91, 2.92, 3.44], "each_atom's_nearest_in_the_slab_ang": ["O 2.22", "O 5.32", "O 2.97", "O 3.31", "O 3.19, O 3.59"], "heights_over_the_clean_slab's_highest_atom_but_H_ang": [2.32, 5.16, 2.96, 3.18, 3.03], "largest_move_of_a_slab_atom_but_H_ang": 0.11, "bader_charge_e": 0.86, "atoms'_Hirshfeld_moments_muB": [0.0, 0.0, 0.0, 0.0, 0.0], "moment_of_the_cell_muB": 0.0, "work_function_eV": 4.47, "binding_within_the_cluster_lifted_off_and_frozen_eV": 10.35, "binding_of_that_frozen_cluster_to_the_slab_eV": 1.9, "distance_to_its_periodic_image_ang": 6.5, "atoms_from_its_middle_ang": ["Sb 1.52 1.22 -1.01", "Sb 0.03 -0.01 1.83", "Sb 1.23 -1.50 -0.37", "Sb -1.59 -1.26 -0.15", "Sb -1.19 1.55 -0.30"], "nearest_slab_atoms_ang": ["O 1.38 1.12 -3.22", "O 1.37 -1.88 -3.31", "O -1.21 2.60 -3.31", "O -1.21 -0.39 -3.33"]}}, "lone_adatom": {"binding_against_the_free_atom_eV": {"r²SCAN+rVV10": 0.64, "RPBE": 0.23, "PBEsol": 1.04}, "in_r²SCAN+rVV10": {"each_atom's_nearest_in_the_slab_ang": ["O 2.05, O 2.05"], "heights_over_the_clean_slab's_highest_atom_but_H_ang": [1.72], "largest_move_of_a_slab_atom_but_H_ang": 0.23, "bader_charge_e": 1.3, "atoms'_Hirshfeld_moments_muB": [0.8], "moment_of_the_cell_muB": 0.9, "work_function_eV": 4.32}}, "free_atom's_unpaired_electrons": {"r²SCAN+rVV10": 3.0, "RPBE": 3.0, "PBEsol": 3.0}, "clean_slab_in_r²SCAN+rVV10": {"work_function_eV": 5.64}, "other_runs": "Those of the lone adatom, the clean slab and the other references are in this pair's record of two atoms, and each smaller cluster's in its own.", "run_times": ["relaxations with a learned potential, and not DFT, 5 runs (113 atoms): 1 to 28 s each on one shared H100.", "search for a cluster's structures on the learned potential PET-MAD-S v1.6.0 (113 atoms): 625 s on 8 vCPUs (Intel Xeon).", "search for a cluster's structures on the learned potential PET-OMat-S v1.0.0 (113 atoms): 371 s on 8 vCPUs (Intel Xeon).", "r²SCAN+rVV10 points of a first look at a cluster, in the DFT code, 7 runs (113 atoms): 88 to 207 s each on 8 vCPUs (AMD EPYC, AMD EPYC 9755, Intel Xeon).", "r²SCAN+rVV10 points of a first look at a cluster (first steps chosen on PET-MAD-S v1.6.0, corrected to them), in the DFT code, 6 runs (113 atoms): 102 to 255 s each on 8 vCPUs (AMD EPYC, AMD EPYC 9755, Intel Xeon).", "r²SCAN+rVV10 points of a first look at a cluster (first steps chosen on PET-OMat-S v1.0.0, corrected to them), in the DFT code, 8 runs (113 atoms): 91 to 209 s each on 8 vCPUs (AMD EPYC, AMD EPYC 9755, Intel Xeon).", "r²SCAN+rVV10 points that relax a cluster (first steps chosen on PET-OMat-S v1.0.0, corrected to them), in the DFT code, 2 runs (113 atoms): 105 to 210 s each on 8 vCPUs (AMD EPYC).", "r²SCAN+rVV10 points that relax a cluster (first steps chosen on PET-MAD-S v1.6.0, corrected to them), in the DFT code (113 atoms): 262 s on 8 vCPUs (AMD EPYC).", "r²SCAN+rVV10 points that relax a cluster, with the search for lower states (first steps chosen on PET-MAD-S v1.6.0, corrected to them), in the DFT code, 2 runs (113 atoms): 1,075 to 1,491 s each on 32 vCPUs (Intel Xeon).", "r²SCAN+rVV10 points that relax a cluster, with the search for lower states (first steps chosen on PET-OMat-S v1.0.0, corrected to them), in the DFT code, 2 runs (113 atoms): 593 to 7,189 s each on 32 vCPUs (AMD EPYC, Intel Xeon).", "r²SCAN+rVV10 points that relax a cluster, with the search for lower states, in the DFT code (113 atoms): 1,398 s on 32 vCPUs (Intel Xeon).", "RPBE points that relax a cluster, with the search for lower states (first steps chosen on PET-MAD-S v1.6.0, corrected to them), in the DFT code, 2 runs (113 atoms): 188 to 1,080 s each on 32 vCPUs (AMD EPYC, Intel Xeon).", "PBEsol points that relax a cluster, with the search for lower states (first steps chosen on PET-MAD-S v1.6.0, corrected to them), in the DFT code, 2 runs (113 atoms): 212 to 321 s each on 32 vCPUs (AMD EPYC).", "r²SCAN+rVV10 single points of a cluster lifted off its slab, with the search for lower states, in the DFT code, 2 runs (5 atoms): 133 to 167 s each on 8 vCPUs (AMD EPYC 9755, Intel Xeon)."]}